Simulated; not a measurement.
{"formula": "LaSiF7", "space_group": "P2_1/c", "property": "effective masses", "method": {"name": "r²SCAN without spin–orbit coupling or phonons, as the bare bands' conductivity masses, averaged over each edge's carriers at 300 K", "program": "The DFT code and BoltzTraP2 26.3.1"}, "notes": ["A carrier's mass is the harmonic mean over directions.", "The distance to the next band is the least at one k-point, among the states within 0.1 eV of the edge.", "Values are capped at 50 mₑ. A heavier mass is only rough, and the interpolation's noise can make it far too light.", "Coordinates of k are in the reciprocal axes of the conventional cell.", "The remaining notes are on the crystal's structure and ground state.", "The gap of a halide in r²SCAN is typically 25 to 35% too narrow, by our tests."], "caution": "Some of these results are doubtful; see the notes after them.", "structure": {"cell": {"a": 9.026, "b": 5.117, "c": 12.218, "beta": 120.07}, "sites": [["La", "4e", 0.1877, 0.2404, 0.2586], ["Si", "4e", 0.2824, 0.745, 0.0425], ["F", "4e", 0.0653, 0.7391, 0.9554], ["F", "4e", 0.052, 0.6788, 0.7208], ["F", "4e", 0.274, 0.5483, 0.1507], ["F", "4e", 0.274, 0.007, 0.1229], ["F", "4e", 0.2902, 0.0193, 0.4625], ["F", "4e", 0.2918, 0.5575, 0.4355], ["F", "4e", 0.5019, 0.2431, 0.3698]], "relaxed_in": "r²SCAN", "starting_structure": "a guess, made by putting other elements into a known structure and scaling its cell"}, "values": {"electron_mass_mₑ": "over 50", "electron_masses_by_direction_mₑ": {"along b": "over 50", "at 8° from a": "over 50", "at 8° from the normal to the ab plane": "over 50"}, "electron_density_of_states_mass_mₑ": "over 50", "conduction_bottom_at": "Γ", "distance_to_the_next_conduction_band_eV": 0.0, "hole_mass_mₑ": 13, "hole_masses_by_direction_mₑ": {"along b": 7.1, "at 11° from a": 17, "at 11° from the normal to the ab plane": 25}, "hole_density_of_states_mass_mₑ": 17, "effective_density_of_valence_states_at_300_K_per_cm3": 1.8e+21, "valence_top_at": "Γ", "distance_to_the_next_valence_band_eV": 0.0}, "ground_state": {"method": "r²SCAN", "program": "dft", "energy_above_hull_meV_per_atom": 0, "magnetic_order": "none"}, "notes_on_the_results": {"notes": ["Electrons, whose edge lies at Γ: 50 mₑ along b, 1600 at 8° from a and 2000 at 8° from the normal to the ab plane, with a harmonic mean of 140. Their density-of-states mass, with all bands and valleys, is 54 mₑ. Two bands meet at the edge, to within 5 meV.", "With spin–orbit coupling the conduction bottom is at a point near k = (0.17, 0, 0.33), so the electrons' masses may differ from these.", "The remaining notes are on the crystal's structure and ground state.", "The crystal's relaxation moved far from the starting structure."], "on_the_method": {"known_error": "We have no test on bands as narrow as its electrons' and holes', whose masses depend strongly on the functional, and whose real carriers often hop as small polarons."}}, "run_times": {"this_property": ["r²SCAN single point with band energies, 5 runs (36 atoms, 24 k-points): from 10 s (bands at 39 k-points) to 66 s (bands at 320 k-points) on 16 vCPUs, summing to 3.1 min.", "r²SCAN single point with band energies (36 atoms, 24 k-points, bands at 1 k-point): 15 s on 4 vCPUs (Intel Xeon).", "BoltzTraP2, band interpolation and Boltzmann transport (36 atoms, 48 bands, 289 irreducible k-points): 12 s on 4 vCPUs (Intel Xeon).", "Together these used 51 vCPU-minutes."]}}